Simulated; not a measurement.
{"material": "I4/mmm Cs₂HgO₂(101) on Fm-3m CaF₂(111)", "family": "junctions of semiconductors and insulators", "design": {"substrate": "CaF2", "film": "Cs2HgO2", "fit": 1}, "method": "One abrupt interface between two stoichiometric slabs in vacuum, at 0 K, with the film strained to the substrate. Indices are on the axes of each space group's standard setting. Each crystal was relaxed beforehand in r²SCAN+rVV10 in VASP. The learned potential PET-MAD ranked its faces and endings, and with D3 chose the arrangement, and but for magnetic metals and some other magnets set the film's thinning and inner displacements and each slab's far face, which DFT holds as they are. r²SCAN+rVV10 in our DFT code (PAW, 480 eV, dipole correction) relaxed up to 6 Å on each side of the interface, and the same atoms of each slab alone, for up to three pairs of endings. The values are those of the pair with the highest work of separation less the cost of its two cuts, which is the potential's less what the bare slabs gain in DFT. Band edges are those of the unstrained bulk crystals in HSE06, plus any spin–orbit shift from r²SCAN in VASP, lined up by the atoms' potentials in each slab's middle, and followed to the interface along any field there.", "check_against_measurements": {"summary": "The valence offsets were compared with published measurements on 103 pairs, whatever face was measured, and the conduction offsets on 40, many of them derived from measured gaps. They were 0.91 and 0.93 eV off (root mean square). Half of the valence offsets were within 0.38 eV, but 19 missed by over 1 eV, and the worst by 3.9 eV. Sorted afterwards, those with a face that is said to be made neutral by a partly filled plane, or with a warning of a field, did no better than predicting no change, and those with a gap of over 6 eV were about 1.2 eV off. The work and the dipole are unchecked. About a fifth of the library was added after this comparison: most of its magnets, ordered alloys and semimetals, every crystal of over 24 atoms, and those with Pr, Nd or a noble gas.", "properties": {"valence offset": {"bar": "missed, with a mean error in a change of 0.92 eV, against a bar of 0.35 and 1.76 for predicting no change", "least_change_taken_as_resolved": "0.95 eV"}, "conduction offset": {"bar": "missed, with a mean error in a change of 0.70 eV, against a bar of 0.35 and 1.42 for predicting no change", "least_change_taken_as_resolved": "0.95 eV"}}}, "known_limit": "Our DFT code often warns that a k-mesh, which is shifted off Γ, lacks the crystal's symmetry. For 107 bulk crystals with that warning, the HSE06 gaps were within 0.1 eV of VASP's. Its effect on the slabs is untested.", "warnings": ["Nothing tests how far the two crystals would react in time, or whether this interface could be grown. Other faces, endings or oxygen contents can give very different values."], "caution": "Some of these results are doubtful; see the notes after them.", "substrate": {"formula": "CaF2", "space_group": "Fm-3m", "lattice_lengths_A": [5.427, 5.427, 5.427], "face": "(111)", "cells_in_the_ending": 1, "outer_planes_before_relaxing": "F, Ca at 0.8 Å, F at 1.6 Å", "on_the_relaxed_bare_face": "each element's outermost atom lies at a depth of 0.0 Å for F and 0.8 Å for Ca", "hse06_gap_eV": 9.49, "r2scan_rvv10_gap_without_spin_orbit_coupling_eV": 7.94, "spin_orbit_coupling_included": false, "bare_ionisation_energy_eV": 9.65, "bare_electron_affinity_eV": 0.16}, "film": {"formula": "Cs2HgO2", "space_group": "I4/mmm", "lattice_lengths_A": [4.358, 4.358, 14.579], "face": "(101)", "cells_in_the_ending": 1, "outer_planes_before_relaxing": "Cs, O at 0.8 Å, Hg at 1.4 Å, O at 2.0 Å", "on_the_relaxed_bare_face": "each element's outermost atom lies at a depth of 0.0 Å for Cs, 0.9 Å for O and 1.2 Å for Hg", "note": "The lattice lengths are the unstrained crystal's, and the bare levels the strained film's.", "hse06_gap_eV": 3.41, "r2scan_rvv10_gap_without_spin_orbit_coupling_eV": 2.44, "spin_orbit_coupling_included": true, "bare_ionisation_energy_eV": 3.97, "bare_electron_affinity_eV": 0.57}, "fit": "3 cells of Cs₂HgO₂(101) on 8 of CaF₂(111), with [1-3-1] along [2-31], in 102.0 Å² and 219 atoms; the film is strained by +1.7% and +0.9% in the plane and −0.6% along its normal", "values": {"valence_offset_eV": 5.14, "conduction_offset_eV": -0.95, "work_of_separation_J_per_m2": 0.16, "shortest_distance_across_A": 3.04, "interface_dipole_eV": -0.54, "alignment": "straddling (type I), with the lower conduction edge in Cs₂HgO₂ and the higher valence edge in Cs₂HgO₂"}, "standard_errors": {}, "definitions": {"valence_offset_eV": "The film's valence edge less the substrate's.", "conduction_offset_eV": "The film's conduction edge less the substrate's.", "work_of_separation_J_per_m2": "The energy to part the interface into two relaxed slabs, with the film still strained.", "shortest_distance_across_A": "The shortest distance between an atom of the substrate and one of the film.", "interface_dipole_eV": "How far joining raises the film's levels against the substrate's, from where a common vacuum level puts them."}, "search": ["the learned potential PET-MAD, with D3's dispersion, relaxed 32 placings, and has a work of separation of 0.35 J/m² for this one", "CaF₂ ends, before relaxing and in one cell of its face, in F, Ca at 0.8 Å, F at 1.6 Å", "Cs₂HgO₂ ends, before relaxing and in one cell of its face, in Cs, O at 0.8 Å, Hg at 1.4 Å, O at 2.0 Å"], "other_endings": [], "bonding": "shortest distance across 3.04 Å (Cs–F, the film's atom first); contacts within 1.17 times their covalent radii and 0.7 Å of both atoms' shortest: Cs–F 2.9 per nm² at 3.04–3.11 Å, Cs–Ca 1.0 per nm² at 3.77 Å", "structure": {"cell_A": [[-1.919, 9.97, 0.0], [-9.593, -3.323, 0.0], [0.0, 0.0, 53.76]], "symbols": "F Ca F F Ca F F Ca F F Ca F F Ca F F Ca F F Ca F F Ca F F Ca F F Ca F F Ca F F Ca F F Ca F F Ca F F Ca F F Ca F F Ca F F Ca F F Ca F F Ca F F Ca F F Ca F F Ca F F Ca F F Ca F F Ca F F Ca F F Ca F F Ca F F Ca F F Ca F F Ca F F Ca F F Ca F F Ca F F Ca F F Ca F F Ca F F Ca F F Ca F F Ca F F Ca F F Ca F F Ca F F Ca F F Ca F F Ca F F Ca F Cs O Hg O Cs Cs O Hg O Cs Cs O Hg O Cs Cs O Hg O Cs Cs O Hg O Cs Cs O Hg O Cs Cs O Hg O Cs Cs O Hg O Cs Cs O Hg O Cs Cs O Hg O Cs Cs O Hg O Cs Cs O Hg O Cs Cs O Hg O Cs Cs O Hg O Cs Cs O Hg O Cs", "substrate_atoms": 144, "positions_from_the_learned_potential_A": [[-7.67, 0.0, 7.21], [-5.75, 1.11, 8.02], [-7.67, 2.22, 8.81], [-5.76, 1.11, 10.35], [-7.68, 2.21, 11.13], [-7.67, -0.0, 11.92], [-7.67, 2.22, 13.49], [-7.67, -0.0, 14.28], [-5.76, 1.11, 15.06], [-7.67, -0.0, 16.63], [-5.76, 1.11, 17.41], [-7.67, 2.22, 18.19], [-5.76, 1.1, 19.79], [-7.68, 2.21, 20.52], [-7.68, 0.01, 21.39], [-7.68, 2.22, 22.93], [-7.69, 0.01, 23.73], [-5.73, 1.17, 24.59], [-9.59, 3.33, 7.21], [-7.67, 4.43, 8.02], [-9.59, 5.54, 8.81], [-7.67, 4.43, 10.35], [-9.6, 5.54, 11.13], [-9.59, 3.32, 11.92], [-9.59, 5.54, 13.49], [-9.59, 3.32, 14.28], [-7.67, 4.43, 15.06], [-9.59, 3.32, 16.63], [-7.67, 4.43, 17.41], [-9.59, 5.54, 18.19], [-7.67, 4.43, 19.8], [-9.59, 5.54, 20.52], [-9.6, 3.32, 21.37], [-9.56, 5.54, 22.9], [-9.61, 3.31, 23.66], [-7.67, 4.45, 24.58], [-3.83, 0.0, 7.21], [-1.92, 1.11, 8.02], [-3.83, 2.22, 8.81], [-1.92, 1.11, 10.35], [-3.84, 2.21, 11.13], [-3.84, -0.0, 11.92], [-3.84, 2.22, 13.49], [-3.84, -0.0, 14.28], [-1.92, 1.11, 15.06], [-3.84, -0.0, 16.63], [-1.92, 1.11, 17.41], [-3.84, 2.22, 18.19], [-1.92, 1.11, 19.8], [-3.83, 2.21, 20.52], [-3.85, -0.01, 21.38], [-3.83, 2.21, 22.9], [-3.85, -0.0, 23.69], [-1.92, 1.13, 24.58], [-5.75, 3.33, 7.21], [-3.84, 4.43, 8.02], [-5.75, 5.54, 8.81], [-3.84, 4.43, 10.35], [-5.76, 5.54, 11.13], [-5.76, 3.32, 11.92], [-5.76, 5.54, 13.49], [-5.76, 3.32, 14.28], [-3.84, 4.43, 15.06], [-5.76, 3.32, 16.63], [-3.84, 4.43, 17.41], [-5.76, 5.54, 18.19], [-3.83, 4.44, 19.8], [-5.75, 5.55, 20.52], [-5.76, 3.32, 21.34], [-5.76, 5.53, 22.91], [-5.76, 3.32, 23.6], [-3.85, 4.39, 24.52], [-7.67, 6.65, 7.21], [-5.75, 7.75, 8.02], [-5.75, -1.11, 8.81], [-5.76, 7.75, 10.35], [-5.76, -1.11, 11.13], [-7.67, 6.64, 11.92], [-5.76, -1.11, 13.49], [-7.67, 6.65, 14.28], [-5.76, 7.75, 15.06], [-7.67, 6.65, 16.63], [-5.76, 7.75, 17.41], [-5.76, -1.11, 18.19], [-5.76, 7.76, 19.79], [-5.76, -1.1, 20.53], [-7.67, 6.67, 21.36], [-5.79, -1.08, 22.96], [-7.65, 6.67, 23.63], [-5.77, 7.75, 24.5], [-9.59, -3.32, 7.21], [-7.67, -2.22, 8.02], [-9.59, -1.11, 8.81], [-7.67, -2.22, 10.35], [-9.6, -1.11, 11.13], [-1.92, 9.97, 11.92], [-9.59, -1.11, 13.49], [0.0, 0.0, 14.28], [-7.67, -2.22, 15.06], [0.0, 0.0, 16.63], [-7.67, -2.22, 17.41], [-9.59, -1.11, 18.19], [-7.67, -2.21, 19.79], [-9.58, -1.1, 20.53], [-11.51, 6.64, 21.34], [-9.58, -1.13, 22.93], [-11.49, 6.62, 23.61], [-7.7, -2.28, 24.62], [-1.91, 3.33, 7.21], [-9.59, 1.11, 8.02], [-1.91, 5.54, 8.81], [-9.59, 1.11, 10.35], [-1.92, 5.54, 11.13], [-1.92, 3.32, 11.92], [-1.92, 5.54, 13.49], [-1.92, 3.32, 14.28], [-9.59, 1.11, 15.06], [-1.92, 3.32, 16.63], [-9.59, 1.11, 17.41], [-1.92, 5.54, 18.19], [-9.59, 1.11, 19.79], [-1.93, 5.55, 20.52], [-1.91, 3.33, 21.35], [-1.94, 5.56, 22.92], [-1.91, 3.34, 23.61], [-9.62, 1.1, 24.5], [-3.83, 6.65, 7.21], [-1.92, 7.75, 8.02], [-3.83, 8.86, 8.81], [-1.92, 7.75, 10.35], [-3.84, 8.86, 11.13], [-3.84, 6.64, 11.92], [-3.84, 8.86, 13.49], [-3.84, 6.65, 14.28], [-1.92, 7.75, 15.06], [-3.84, 6.65, 16.63], [-1.92, 7.75, 17.41], [-3.84, 8.86, 18.19], [-1.92, 7.75, 19.79], [-3.85, 8.86, 20.53], [-3.84, 6.66, 21.39], [-3.83, 8.88, 22.94], [-3.84, 6.66, 23.71], [-1.88, 7.79, 24.55], [-4.59, -0.8, 46.55], [-7.85, 6.93, 45.63], [-8.79, 5.25, 45.3], [-9.74, 3.55, 44.88], [-5.44, 6.66, 43.85], [-7.67, 2.71, 42.51], [-7.26, 8.07, 41.77], [-7.99, 6.42, 41.01], [-8.73, 4.77, 40.26], [-4.63, 7.88, 39.67], [-6.88, 3.83, 38.21], [-4.71, -0.81, 37.62], [-7.36, 7.51, 36.86], [-8.1, 5.86, 36.11], [-9.76, 3.43, 35.52], [-6.25, 4.92, 34.06], [-7.92, 2.5, 33.47], [-4.81, -1.37, 32.72], [-7.55, 6.91, 32.14], [-9.04, 4.54, 31.22], [-5.56, 6.09, 29.91], [-7.05, 3.67, 29.0], [-4.12, -0.27, 28.56], [-7.01, 8.04, 28.27], [-8.39, 5.8, 27.2], [-2.67, 6.95, 46.55], [-4.02, 4.71, 45.63], [-4.95, 3.04, 45.3], [-5.9, 1.34, 44.88], [-1.6, 4.44, 43.85], [-3.83, 0.49, 42.51], [-3.42, 5.86, 41.77], [-4.15, 4.2, 41.01], [-4.89, 2.55, 40.26], [-10.39, 2.34, 39.67], [-3.04, 1.61, 38.21], [-2.79, 6.95, 37.62], [-3.52, 5.29, 36.86], [-4.26, 3.64, 36.11], [-5.92, 1.22, 35.52], [-2.41, 2.7, 34.06], [-4.08, 0.28, 33.47], [-2.89, 6.38, 32.72], [-3.71, 4.7, 32.12], [-5.18, 2.33, 31.24], [-1.71, 3.88, 29.9], [-3.14, 1.41, 28.97], [-2.23, 7.45, 28.53], [-3.18, 5.78, 28.2], [-4.54, 3.46, 27.24], [-8.43, 1.41, 46.55], [-9.77, -0.82, 45.63], [-1.12, 0.82, 45.3], [-3.98, 9.09, 44.88], [-7.36, -1.1, 43.85], [-1.91, 8.25, 42.51], [-9.18, 0.32, 41.77], [-9.91, -1.34, 41.01], [-1.05, 0.34, 40.26], [-6.55, 0.13, 39.67], [-10.71, 6.05, 38.21], [-8.55, 1.41, 37.62], [-9.28, -0.25, 36.86], [-0.42, 1.43, 36.11], [-4.0, 8.97, 35.52], [-10.08, 7.14, 34.06], [-2.16, 8.04, 33.47], [-8.65, 0.84, 32.72], [-9.48, -0.83, 32.13], [-1.35, 0.1, 31.21], [-7.47, -1.68, 29.96], [-10.87, 5.81, 28.98], [-7.96, 1.96, 28.58], [-8.85, 0.25, 28.27], [-0.57, 1.34, 27.22]], "relaxed_positions_A": [[-7.67, 0.0, 7.21], [-5.75, 1.11, 8.02], [-7.67, 2.22, 8.81], [-5.76, 1.11, 10.35], [-7.68, 2.21, 11.13], [-7.67, -0.0, 11.92], [-7.67, 2.22, 13.49], [-7.67, 0.0, 14.28], [-5.76, 1.11, 15.06], [-7.67, 0.0, 16.63], [-5.76, 1.11, 17.41], [-7.67, 2.22, 18.19], [-5.76, 1.1, 19.76], [-7.68, 2.21, 20.55], [-7.68, 0.01, 21.36], [-7.67, 2.22, 22.88], [-7.68, 0.01, 23.76], [-5.73, 1.16, 24.47], [-9.59, 3.33, 7.21], [-7.67, 4.43, 8.02], [-9.59, 5.54, 8.81], [-7.67, 4.43, 10.35], [-9.6, 5.54, 11.13], [-9.59, 3.32, 11.92], [-9.59, 5.54, 13.49], [-9.59, 3.32, 14.28], [-7.67, 4.43, 15.06], [-9.59, 3.32, 16.63], [-7.67, 4.43, 17.41], [-9.59, 5.54, 18.19], [-7.67, 4.43, 19.76], [-9.59, 5.53, 20.53], [-9.6, 3.32, 21.33], [-9.56, 5.54, 22.85], [-9.6, 3.31, 23.67], [-7.67, 4.44, 24.49], [-3.83, 0.0, 7.21], [-1.92, 1.11, 8.02], [-3.83, 2.22, 8.81], [-1.92, 1.11, 10.35], [-3.84, 2.21, 11.13], [-3.84, -0.0, 11.92], [-3.84, 2.22, 13.49], [-3.84, 0.0, 14.28], [-1.92, 1.11, 15.06], [-3.84, 0.0, 16.63], [-1.92, 1.11, 17.41], [-3.84, 2.22, 18.19], [-1.92, 1.1, 19.76], [-3.83, 2.21, 20.54], [-3.85, -0.01, 21.34], [-3.83, 2.2, 22.85], [-3.85, -0.01, 23.69], [-1.92, 1.12, 24.49], [-5.75, 3.33, 7.21], [-3.84, 4.43, 8.02], [-5.75, 5.54, 8.81], [-3.84, 4.43, 10.35], [-5.76, 5.54, 11.13], [-5.76, 3.32, 11.92], [-5.76, 5.54, 13.49], [-5.76, 3.32, 14.28], [-3.84, 4.43, 15.06], [-5.76, 3.32, 16.63], [-3.84, 4.43, 17.41], [-5.76, 5.54, 18.19], [-3.83, 4.43, 19.76], [-5.75, 5.55, 20.54], [-5.76, 3.32, 21.3], [-5.76, 5.52, 22.87], [-5.77, 3.32, 23.6], [-3.86, 4.38, 24.42], [-7.67, 6.65, 7.21], [-5.75, 7.75, 8.02], [-5.75, -1.11, 8.81], [-5.76, 7.75, 10.35], [-5.76, -1.11, 11.13], [-7.67, 6.64, 11.92], [-5.76, -1.11, 13.49], [-7.67, 6.65, 14.28], [-5.76, 7.75, 15.06], [-7.67, 6.65, 16.63], [-5.76, 7.75, 17.41], [-5.76, -1.11, 18.19], [-5.76, 7.76, 19.76], [-5.77, -1.1, 20.55], [-7.67, 6.66, 21.32], [-5.79, -1.09, 22.9], [-7.66, 6.67, 23.63], [-5.76, 7.75, 24.38], [-9.59, -3.32, 7.21], [-7.67, -2.22, 8.02], [-9.59, -1.11, 8.81], [-7.67, -2.22, 10.35], [-9.6, -1.11, 11.13], [-1.92, 9.97, 11.92], [-9.59, -1.11, 13.49], [0.0, 0.0, 14.28], [-7.67, -2.22, 15.06], [0.0, 0.0, 16.63], [-7.67, -2.22, 17.41], [-9.59, -1.11, 18.19], [-7.67, -2.21, 19.76], [-9.58, -1.1, 20.55], [-11.5, 6.64, 21.31], [-9.58, -1.13, 22.88], [-11.5, 6.63, 23.61], [-7.7, -2.27, 24.51], [-1.91, 3.33, 7.21], [-9.59, 1.11, 8.02], [-1.91, 5.54, 8.81], [-9.59, 1.11, 10.35], [-1.92, 5.54, 11.13], [-1.92, 3.32, 11.92], [-1.92, 5.54, 13.49], [-1.92, 3.32, 14.28], [-9.59, 1.11, 15.06], [-1.92, 3.32, 16.63], [-9.59, 1.11, 17.41], [-1.92, 5.54, 18.19], [-9.59, 1.11, 19.76], [-1.93, 5.55, 20.55], [-1.91, 3.33, 21.32], [-1.94, 5.55, 22.88], [-1.91, 3.34, 23.63], [-9.61, 1.1, 24.38], [-3.83, 6.65, 7.21], [-1.92, 7.75, 8.02], [-3.83, 8.86, 8.81], [-1.92, 7.75, 10.35], [-3.84, 8.86, 11.13], [-3.84, 6.64, 11.92], [-3.84, 8.86, 13.49], [-3.84, 6.65, 14.28], [-1.92, 7.75, 15.06], [-3.84, 6.65, 16.63], [-1.92, 7.75, 17.41], [-3.84, 8.86, 18.19], [-1.92, 7.75, 19.76], [-3.84, 8.85, 20.55], [-3.84, 6.65, 21.35], [-3.83, 8.88, 22.89], [-3.83, 6.65, 23.75], [-1.88, 7.79, 24.45], [-4.58, -0.79, 46.31], [-7.84, 6.95, 45.39], [-8.78, 5.27, 45.06], [-9.73, 3.57, 44.64], [-5.43, 6.67, 43.6], [-7.66, 2.72, 42.27], [-7.25, 8.09, 41.52], [-7.98, 6.43, 40.77], [-8.72, 4.78, 40.02], [-4.62, 7.9, 39.43], [-6.87, 3.85, 37.96], [-4.7, -0.79, 37.37], [-7.35, 7.52, 36.62], [-8.09, 5.87, 35.87], [-9.75, 3.45, 35.28], [-6.24, 4.94, 33.81], [-7.91, 2.51, 33.22], [-4.8, -1.36, 32.47], [-7.54, 6.94, 31.85], [-9.06, 4.53, 31.1], [-5.53, 6.12, 29.75], [-7.04, 3.66, 28.83], [-4.11, -0.26, 28.37], [-6.99, 8.05, 28.0], [-8.38, 5.77, 27.22], [-2.66, 6.97, 46.31], [-4.01, 4.73, 45.39], [-4.94, 3.05, 45.06], [-5.89, 1.35, 44.64], [-1.59, 4.46, 43.6], [-3.82, 0.51, 42.27], [-3.41, 5.87, 41.52], [-4.14, 4.22, 40.77], [-4.88, 2.57, 40.02], [-10.38, 2.36, 39.43], [-3.03, 1.63, 37.96], [-2.78, 6.96, 37.37], [-3.51, 5.31, 36.62], [-4.25, 3.66, 35.87], [-5.91, 1.23, 35.28], [-2.4, 2.72, 33.81], [-4.07, 0.3, 33.22], [-2.88, 6.4, 32.47], [-3.7, 4.72, 31.83], [-5.21, 2.32, 31.12], [-1.69, 3.93, 29.73], [-3.14, 1.42, 28.82], [-2.23, 7.46, 28.29], [-3.17, 5.82, 27.82], [-4.53, 3.46, 27.23], [-8.42, 1.43, 46.31], [-9.76, -0.81, 45.39], [-1.11, 0.83, 45.06], [-3.97, 9.1, 44.64], [-7.35, -1.08, 43.6], [-1.9, 8.26, 42.27], [-9.17, 0.33, 41.52], [-9.9, -1.32, 40.77], [-1.04, 0.35, 40.02], [-6.54, 0.14, 39.43], [-10.7, 6.06, 37.96], [-8.54, 1.42, 37.37], [-9.27, -0.23, 36.62], [-0.41, 1.44, 35.87], [-4.0, 8.99, 35.28], [-10.07, 7.15, 33.81], [-2.15, 8.05, 33.22], [-8.64, 0.86, 32.47], [-9.48, -0.81, 31.84], [-1.37, 0.09, 31.1], [-7.45, -1.64, 29.79], [-10.87, 5.8, 28.81], [-7.95, 1.96, 28.35], [-8.84, 0.28, 27.94], [-0.61, 1.31, 27.23]], "largest_force_eV_per_A": 0.073}, "notes_on_the_results": {"warnings": ["In the joined cell, through much of the slab of Cs₂HgO₂, some distances between neighbours have changed by about 0.3 Å beyond any strain, so it may no longer have the structure that is named."]}, "run_times": ["structure search with the learned potential PET-MAD and D3 (219 atoms): 579 s on 16 vCPUs (AMD EPYC).", "r²SCAN+rVV10 potentials and edges of a bulk crystal in our DFT code, 2 runs (3 to 5 atoms): 7 to 9 s each on 16 vCPUs (AMD EPYC, Intel Xeon).", "HSE06 band edges of a bulk crystal in our DFT code, 2 runs (3 to 5 atoms): 5 to 11 s each on 16 vCPUs (AMD EPYC, Intel Xeon).", "r²SCAN+rVV10 relaxation of a slab in our DFT code, 3 runs (75 to 219 atoms): 85 to 1,951 s each on 16 vCPUs (AMD EPYC, Intel Xeon).", "r²SCAN+rVV10 single point of a slab in our DFT code, 3 runs (75 to 219 atoms): 27 to 318 s each on 16 vCPUs (AMD EPYC, Intel Xeon)."]}